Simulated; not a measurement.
{"series": "Reactions of VOCl3 in the gas: abstraction at V–Cl", "what_changes": "the other molecule", "about": "These values are gathered from the members' own records, and the series may have further members that aren't given here. A pair of members is compared in the methods that have both. The methods disagree on it if two put it in opposite orders, each by more than any stated margin, and it's otherwise too close to tell if one is within that margin. Signs are counted likewise. A percentage is null where the mean size is within the margin. Agreement between methods doesn't show that they're right.", "quantities": [{"quantity": "the reaction's enthalpy at 298 K, in kJ/mol", "methods_and_checks": ["Single points in def2-TZVPD in PySCF, on ωB97X-D3(BJ) structures (or in a few cases ωB97X-V's) that the learned potential OrbMol-v2 proposed, with harmonic thermal terms. Each is one reaction of free molecules in the gas, which was listed by rule, and the pair may react faster in another way. Against measurements on small molecules, ωB97M-V missed three of our five marks. Its reaction enthalpies are off by 7 kJ/mol on average (8%) in 27 cases with no transition metal, which passed, and by 20 (24%) in 14 with one, which missed. Its 16 rates of abstraction are off threefold on average, which passed. Its 12 other rates are off twentyfold, and their changes between like cases by 106%, which missed. The worst are its only two of transition metals: Ti(NMe2)4 with NH3 is ten million times too slow, for no known reason, and Fe(CO)4 with H2, which changes spin, 20,000 times too fast. Its 20 activation energies are off by 7 kJ/mol (42%), which missed. In that order CCSD(T), which lacks that Ti case, is off by 6%, 16%, elevenfold, eightfold and 21%. Four more cases have no calculated rate. Nearly all the rates are of silanes and germanes, and none is of Mo, W, Ru, Rh or Ir, nor of an exchange between centres, a silylation, an addition to an oxo or a transfer of O."], "members": [{"member": "VOCl3 + CH3 → VOCl2 + CH3Cl", "ωB97M-V": -66.9, "PW6B95-D3(BJ)": -51.6, "PBE0-D3(BJ)": -42.5, "r²SCAN-D4": 17.6}, {"member": "VOCl3 + H → VOCl2 + HCl", "note": "Its own record has doubts.", "ωB97M-V": -143.2, "PW6B95-D3(BJ)": -125.6, "PBE0-D3(BJ)": -114.5, "r²SCAN-D4": -73.5}, {"member": "VOCl3 + SiCl3 → VOCl2 + SiCl4", "ωB97M-V": -176.2, "PW6B95-D3(BJ)": -147.0, "PBE0-D3(BJ)": -138.0, "r²SCAN-D4": -90.6}, {"member": "VOCl3 + SiH3 → VOCl2 + SiH3Cl", "note": "Its own record has doubts.", "ωB97M-V": -173.6, "PW6B95-D3(BJ)": -151.5, "PBE0-D3(BJ)": -138.6, "r²SCAN-D4": -90.8}], "agreement": {"margin": 4.0, "all methods": {"on_each_member's_sign": {"agree": 3, "disagree": 1}, "on_each_pair's_order": {"agree": 5, "disagree": 0, "too_close_to_tell": 1}}, "PW6B95-D3(BJ) against ωB97M-V": {"on_each_member's_sign": {"agree": 4, "disagree": 0}, "on_each_pair's_order": {"agree": 5, "disagree": 0, "too_close_to_tell": 1}, "mean_difference": 21.0, "mean_absolute_difference_as_percent_of_the_mean_size": 15.0, "mean_absolute_difference_in_changes_between_members_as_percent_of_their_mean_size": 12.9}, "PBE0-D3(BJ) against ωB97M-V": {"on_each_member's_sign": {"agree": 4, "disagree": 0}, "on_each_pair's_order": {"agree": 5, "disagree": 0, "too_close_to_tell": 1}, "mean_difference": 31.6, "mean_absolute_difference_as_percent_of_the_mean_size": 22.6, "mean_absolute_difference_in_changes_between_members_as_percent_of_their_mean_size": 13.3}, "r²SCAN-D4 against ωB97M-V": {"on_each_member's_sign": {"agree": 3, "disagree": 1}, "on_each_pair's_order": {"agree": 5, "disagree": 0, "too_close_to_tell": 1}, "mean_difference": 80.6, "mean_absolute_difference_as_percent_of_the_mean_size": 57.6, "mean_absolute_difference_in_changes_between_members_as_percent_of_their_mean_size": 13.8}}}, {"quantity": "the enthalpy of the fastest path's highest saddle over the free reactants at 298 K, in kJ/mol", "methods_and_checks": ["Single points in def2-TZVPD in PySCF, on ωB97X-D3(BJ) structures (or in a few cases ωB97X-V's) that the learned potential OrbMol-v2 proposed, with harmonic thermal terms. Each is one reaction of free molecules in the gas, which was listed by rule, and the pair may react faster in another way. Against measurements on small molecules, ωB97M-V missed three of our five marks. Its reaction enthalpies are off by 7 kJ/mol on average (8%) in 27 cases with no transition metal, which passed, and by 20 (24%) in 14 with one, which missed. Its 16 rates of abstraction are off threefold on average, which passed. Its 12 other rates are off twentyfold, and their changes between like cases by 106%, which missed. The worst are its only two of transition metals: Ti(NMe2)4 with NH3 is ten million times too slow, for no known reason, and Fe(CO)4 with H2, which changes spin, 20,000 times too fast. Its 20 activation energies are off by 7 kJ/mol (42%), which missed. In that order CCSD(T), which lacks that Ti case, is off by 6%, 16%, elevenfold, eightfold and 21%. Four more cases have no calculated rate. Nearly all the rates are of silanes and germanes, and none is of Mo, W, Ru, Rh or Ir, nor of an exchange between centres, a silylation, an addition to an oxo or a transfer of O."], "members": [{"member": "VOCl3 + CH3 → VOCl2 + CH3Cl", "ωB97M-V": 16.9, "PW6B95-D3(BJ)": 1.9, "PBE0-D3(BJ)": 2.5, "r²SCAN-D4": 0.1}, {"member": "VOCl3 + H → VOCl2 + HCl", "note": "Its own record has doubts.", "ωB97M-V": 20.4, "PW6B95-D3(BJ)": 9.5, "PBE0-D3(BJ)": 6.5, "r²SCAN-D4": -6.2}], "agreement": {"margin": 4.0, "all methods": {"on_each_member's_sign": {"agree": 0, "disagree": 1, "too_close_to_tell": 1}, "on_each_pair's_order": {"agree": 0, "disagree": 1}}, "PW6B95-D3(BJ) against ωB97M-V": {"on_each_member's_sign": {"agree": 1, "disagree": 0, "too_close_to_tell": 1}, "on_each_pair's_order": {"agree": 0, "disagree": 0, "too_close_to_tell": 1}, "mean_difference": -12.9, "mean_absolute_difference_as_percent_of_the_mean_size": 69.4, "mean_absolute_difference_in_changes_between_members_as_percent_of_their_mean_size": null}, "PBE0-D3(BJ) against ωB97M-V": {"on_each_member's_sign": {"agree": 1, "disagree": 0, "too_close_to_tell": 1}, "on_each_pair's_order": {"agree": 0, "disagree": 0, "too_close_to_tell": 1}, "mean_difference": -14.1, "mean_absolute_difference_as_percent_of_the_mean_size": 75.9, "mean_absolute_difference_in_changes_between_members_as_percent_of_their_mean_size": null}, "r²SCAN-D4 against ωB97M-V": {"on_each_member's_sign": {"agree": 0, "disagree": 1, "too_close_to_tell": 1}, "on_each_pair's_order": {"agree": 0, "disagree": 0, "too_close_to_tell": 1}, "mean_difference": -21.7, "mean_absolute_difference_as_percent_of_the_mean_size": 116.4, "mean_absolute_difference_in_changes_between_members_as_percent_of_their_mean_size": null}}}]}